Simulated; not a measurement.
{"material": "MoNi3", "structure_type": "space group Pmmn", "space_group": "Pmmn (59)", "method": "Plane-wave PAW DFT, on a perfect, fully ordered crystal. r²SCAN, PBEsol and RPBE each relaxed it at 0 K within its space group, and searched its primitive cell for a lower electronic or magnetic state. Each keeps its own lattice. The main method is r²SCAN, whose lattice and moments any further method takes, with no such search. Spin–orbit coupling is left out unless it's named. The values are thermal means at 295 K over the interpolated bands' Fermi surface, of both spins. ρλ is the resistivity times the mean free path if every state has the same path, and at equal specularity and reflection a lower one usually means that walls and grain boundaries cost less. Its mean is that of the mean conductivity. The ballistic conductance is per area of the named plane. Sheets are counted in the double-zone scheme where the space group sticks bands together. A separate HSE06 run did search for a lower state, and the doubts give its result. These values have no lab check of their own.", "conventional_cell_by_method": {"r²SCAN": {"a_A": 4.1975, "b_A": 4.9759, "c_A": 4.4196}, "PBEsol": {"a_A": 4.1782, "b_A": 4.9678, "c_A": 4.4061}, "RPBE": {"a_A": 4.2665, "b_A": 5.0722, "c_A": 4.4976}}, "primitive_cell_in_r²SCAN": {"vectors_A": [[4.1975, 0.0, 0.0], [0.0, 4.9759, 0.0], [0.0, 0.0, 4.4196]], "fractional_sites": [["Mo", 0.0, 0.0, 0.1544], ["Mo", 0.5, 0.5, 0.8456], ["Ni", 0.0, 0.5, 0.1666], ["Ni", 0.5, 0.0, 0.8334], ["Ni", 0.0, 0.7487, 0.6595], ["Ni", 0.0, 0.2513, 0.6595], ["Ni", 0.5, 0.2487, 0.3405], ["Ni", 0.5, 0.7513, 0.3405]]}, "doubts": ["Some of these results are doubtful; see the notes after them."], "by_method": {"r²SCAN": {"rho_lambda_1e-16_ohm_m2": {"along a": 20.3, "along b": 4.84, "along c": 28.9, "mean": 10.3}, "ballistic_conductance_1e15_S_m2": {"(001)": 0.393, "(100)": 0.473, "(010)": 1.19, "(110)": 0.824, "(101)": 0.461, "(011)": 0.825, "(111)": 0.691, "mean over all planes": 0.726}, "area_of_both_spins_per_A2": 29.6, "mean_speed_1e5_m_s": 3.22, "states_per_eV_and_atom": 0.779}, "PBEsol": {"rho_lambda_1e-16_ohm_m2": {"along a": 19.5, "along b": 4.82, "along c": 28.5, "mean": 10.2}, "ballistic_conductance_1e15_S_m2": {"(001)": 0.397, "(100)": 0.485, "(010)": 1.2, "(110)": 0.833, "(101)": 0.471, "(011)": 0.83, "(111)": 0.7, "mean over all planes": 0.735}, "area_of_both_spins_per_A2": 30.0, "mean_speed_1e5_m_s": 3.04, "states_per_eV_and_atom": 0.83}, "RPBE": {"rho_lambda_1e-16_ohm_m2": {"along a": 21.0, "along b": 4.98, "along c": 29.4, "mean": 10.6}, "ballistic_conductance_1e15_S_m2": {"(001)": 0.384, "(100)": 0.458, "(010)": 1.16, "(110)": 0.798, "(101)": 0.448, "(011)": 0.8, "(111)": 0.671, "mean over all planes": 0.706}, "area_of_both_spins_per_A2": 28.8, "mean_speed_1e5_m_s": 2.9, "states_per_eV_and_atom": 0.889}, "r²SCAN with spin–orbit coupling": {"rho_lambda_1e-16_ohm_m2": {"along a": 21.0, "along b": 4.92, "along c": 29.0, "mean": 10.5}, "ballistic_conductance_1e15_S_m2": {"(001)": 0.387, "(100)": 0.458, "(010)": 1.17, "(110)": 0.809, "(101)": 0.451, "(011)": 0.811, "(111)": 0.68, "mean over all planes": 0.713}, "area_of_both_spins_per_A2": 29.1, "mean_speed_1e5_m_s": 3.17, "states_per_eV_and_atom": 0.784}, "LAK": {"rho_lambda_1e-16_ohm_m2": {"along a": 20.3, "along b": 4.89, "along c": 28.9, "mean": 10.4}, "ballistic_conductance_1e15_S_m2": {"(001)": 0.393, "(100)": 0.471, "(010)": 1.18, "(110)": 0.817, "(101)": 0.46, "(011)": 0.817, "(111)": 0.686, "mean over all planes": 0.721}, "area_of_both_spins_per_A2": 29.4, "mean_speed_1e5_m_s": 3.22, "states_per_eV_and_atom": 0.773}, "TASK": {"rho_lambda_1e-16_ohm_m2": {"along a": 20.8, "along b": 4.73, "along c": 29.4, "mean": 10.2}, "ballistic_conductance_1e15_S_m2": {"(001)": 0.391, "(100)": 0.466, "(010)": 1.21, "(110)": 0.834, "(101)": 0.456, "(011)": 0.837, "(111)": 0.7, "mean over all planes": 0.733}, "area_of_both_spins_per_A2": 29.9, "mean_speed_1e5_m_s": 3.4, "states_per_eV_and_atom": 0.745}, "HSE06": {"rho_lambda_1e-16_ohm_m2": {"along a": 26.3, "along b": 4.7, "along c": 26.9, "mean": 10.4}, "ballistic_conductance_1e15_S_m2": {"(001)": 0.408, "(100)": 0.409, "(010)": 1.21, "(110)": 0.813, "(101)": 0.428, "(011)": 0.839, "(111)": 0.685, "mean over all planes": 0.72}, "area_of_both_spins_per_A2": 29.3, "mean_speed_1e5_m_s": 4.8, "states_per_eV_and_atom": 0.507}}, "mean_rho_lambda": {"range_across_methods_as_percent_of_their_mean": 4.1, "over_copper's_in_the_same_functional": {"r²SCAN": 1.57, "PBEsol": 1.57, "RPBE": 1.54, "r²SCAN with spin–orbit coupling": 1.6, "LAK": 1.58, "TASK": 1.56, "HSE06": 1.58}}, "sheets_in_r²SCAN_at_0_K_with_at_least_1_percent_of_the_area": [{"copies": 1, "form": "open", "percent_of_the_area": 61.0, "mean_speed_1e5_m_s": 2.66}, {"copies": 1, "form": "open", "percent_of_the_area": 39.0, "mean_speed_1e5_m_s": 4.01}], "percent_of_the_projected_states_within_0.1_eV_of_the_Fermi_level_in_r²SCAN": {"Mo s": 1, "Mo p": 1, "Mo d": 34, "Ni s": 5, "Ni p": 3, "Ni d": 56}, "notes_on_the_results": {"doubts": ["In HSE06 the program warned of a possible lower state, with a gap or unpaired spins, though true metals can get that warning too. A search of the primitive cell found one 4.8 meV an atom lower, with opposed moments of up to 0.30 µB. All other HSE06 values here are of the higher state. In HSE06 the lower one's mean ρλ is 12.6e-16 Ω m², or 1.21 times the higher one's. Hybrids tend to overstate metals' magnetism, and no finer mesh was tried, so the real crystal may have no such state."]}, "run_times": ["r²SCAN relaxation of the crystal, with a search for lower electronic states, in the DFT code (8 atoms): 155 s on 32 vCPUs (AMD EPYC 9755).", "PBEsol relaxation of the crystal, with a search for lower electronic states, in the DFT code (8 atoms): 112 s on 32 vCPUs (Intel Xeon).", "RPBE relaxation of the crystal, with a search for lower electronic states, in the DFT code (8 atoms): 129 s on 32 vCPUs (Intel Xeon).", "r²SCAN Fermi surface, in the DFT code (8 atoms): 44 s on 16 vCPUs (Intel Xeon 6975P-C).", "PBEsol Fermi surface, in the DFT code (8 atoms): 40 s on 16 vCPUs (Intel Xeon).", "RPBE Fermi surface, in the DFT code (8 atoms): 17 s on 16 vCPUs (AMD EPYC).", "r²SCAN with spin–orbit coupling Fermi surface, in the DFT code (8 atoms): 216 s on 16 vCPUs (Intel Xeon).", "LAK Fermi surface, in the DFT code (8 atoms): 14 s on 16 vCPUs (AMD EPYC 9R45).", "TASK Fermi surface, in the DFT code (8 atoms): 52 s on 16 vCPUs (Intel Xeon).", "HSE06 Fermi surface, in the DFT code (8 atoms): 76 s on 16 vCPUs (AMD EPYC).", "HSE06 Fermi surface after a search for lower electronic states, in the DFT code (8 atoms): 1,599 s on 16 vCPUs (Intel Xeon 6975P-C)."]}